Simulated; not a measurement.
{"material": "Pm-3m LaPb₃(100) on P4₂/mnm MgTa₂O₆(101)", "family": "metals on semiconductors and insulators", "design": {"substrate": "MgTa2O6", "film": "LaPb3", "fit": 1}, "method": "One abrupt interface between two stoichiometric slabs in vacuum, at 0 K, with the film strained to the substrate. Indices are on the axes of each space group's standard setting. Each crystal was relaxed beforehand in r²SCAN+rVV10 in VASP. The learned potential PET-MAD ranked its faces and endings, and with D3 chose the arrangement, and but for magnetic metals and some other magnets set the film's thinning and inner displacements and each slab's far face, which DFT holds as they are. r²SCAN+rVV10 in our DFT code (PAW, 480 eV, dipole correction) relaxed up to 6 Å on each side of the interface, and the same atoms of each slab alone, for up to three pairs of endings. The values are those of the pair with the highest work of separation less the cost of its two cuts, which is the potential's less what the bare slabs gain in DFT. Band edges are those of the unstrained bulk crystals in HSE06, plus any spin–orbit shift from r²SCAN in VASP, lined up by the atoms' potentials in each slab's middle, and followed to the interface along any field there.", "check_against_measurements": {"summary": "The barriers were compared with published measurements on 249 pairs, whatever face was measured and with a pair's two barriers related by its measured gap, and were 0.45 eV off for electrons and 0.53 for holes (root mean square), with the largest misses on wide gaps. Their differences between two substrates under one metal beat predicting none, though for electrons only narrowly without the gaps of over 5 eV, but those between two metals on one substrate didn't: they were 0.44 eV off against 0.38, though 70% of those measured at 0.2 eV or more had the right sign. The works were compared with those of 62 pairs, mostly from liquid drops on ceramics or glass and then raised by 28% (the median by which the solid metals' calculated surface energies exceed their liquids' measured surface tensions), and were 0.76 J/m² too high on average, most of all on nitrides, SiC and diamond, and their differences were worse than predicting none (1.04 against 0.54 J/m²). The dipole is unchecked. Where two metals' barriers were calculated to differ by 0.65 eV or more, the measured difference was typically a third of that, so a ranking of metals is the calculation's, and may not hold in real contacts. The 25 electron barriers that were calculated at 0.6 eV or less, with 1.5 eV or more for holes, were 0.5 eV too low on average. About a fifth of the library was added after this comparison: most of its magnets, ordered alloys and semimetals, every crystal of over 24 atoms, and those with Pr, Nd or a noble gas. Eleven electron barriers with those metals, seven of them Cr's, were then 0.77 eV off, or 0.43 without Cr on BN, which was 2.2 eV too low. Three more were stopped unfinished.", "properties": {"electron barrier": {"bar": "missed, with an error in a change of substrate of 0.63 eV, against a bar of 0.40 and 1.31 for predicting no change", "least_change_taken_as_resolved": "0.65 eV"}, "hole barrier": {"bar": "missed, with an error in a change of substrate of 0.80 eV, against a bar of 0.40 and 1.71 for predicting no change", "least_change_taken_as_resolved": "0.8 eV"}}, "failed": {"a barrier's change between two metals on one substrate": "an error of 0.44 eV, against a bar of 0.40 and 0.38 for predicting no change", "work of separation": "an error in a change of 1.04 J/m², against a bar of 0.45 and 0.54 for predicting no change"}}, "known_limit": "Against measurements of liquid metals on crystals with a gap, this method's works of separation did worse than predicting no change. They are those of ideal, clean faces, and can be many times the measured ones, above all on diamond, SiC and nitrides.", "warnings": ["Nothing tests how far the two crystals would react in time, or whether this interface could be grown. Other faces, endings or oxygen contents can give very different values."], "caution": "Some of these results are doubtful; see the notes after them.", "substrate": {"formula": "MgTa2O6", "space_group": "P4_2/mnm", "lattice_lengths_A": [4.706, 4.706, 9.176], "face": "(101)", "cells_in_the_ending": 1, "outer_planes_before_relaxing": "MgO₂, Ta₂O₄ at 1.5 Å, Ta₂O₄ at 2.9 Å (the cut goes through a plane of Mg₂O₄, and leaves it partly filled, with MgO₂)", "on_the_relaxed_bare_face": "each element's outermost atom lies at a depth of 0.0 Å for O, 0.4 Å for Mg and 1.5 Å for Ta", "hse06_gap_eV": 4.44, "r2scan_rvv10_gap_without_spin_orbit_coupling_eV": 3.41, "spin_orbit_coupling_included": true, "bare_ionisation_energy_eV": 7.89, "bare_electron_affinity_eV": 3.44}, "film": {"formula": "LaPb3", "space_group": "Pm-3m", "lattice_lengths_A": [4.921, 4.921, 4.921], "face": "(100)", "cells_in_the_ending": 1, "outer_planes_before_relaxing": "LaPb, Pb₂ at 2.5 Å", "on_the_relaxed_bare_face": "each element's outermost atom lies at a depth of 0.0 Å for Pb and 0.3 Å for La", "note": "The lattice lengths are the unstrained crystal's, and the bare levels the strained film's.", "bare_work_function_eV": 3.34}, "fit": "2 cells of LaPb₃(100) on 1 of MgTa₂O₆(101), with [010] along [010], in 48.5 Å² and 114 atoms; the film is strained by +4.8% and −4.4% in the plane and −0.3% along its normal", "values": {"electron_barrier_eV": 0.45, "hole_barrier_eV": 3.99, "work_of_separation_J_per_m2": 1.09, "shortest_distance_across_A": 2.3, "interface_dipole_eV": -0.56}, "standard_errors": {}, "definitions": {"electron_barrier_eV": "The substrate's conduction edge less the Fermi level.", "hole_barrier_eV": "The Fermi level less the substrate's valence edge.", "work_of_separation_J_per_m2": "The energy to part the interface into two relaxed slabs, with the film still strained.", "shortest_distance_across_A": "The shortest distance between an atom of the substrate and one of the film.", "interface_dipole_eV": "How far joining raises the film's levels against the substrate's, from where a common vacuum level puts them."}, "search": ["the learned potential PET-MAD, with D3's dispersion, relaxed 32 placings of 2 pairs of endings, and has a work of separation of 1.14 J/m² for this one", "MgTa₂O₆ ends, before relaxing and in one cell of its face, in MgO₂, Ta₂O₄ at 1.5 Å, Ta₂O₄ at 2.9 Å (the cut goes through a plane of Mg₂O₄, and leaves it partly filled, with MgO₂)", "LaPb₃ ends, before relaxing and in one cell of its face, in LaPb, Pb₂ at 2.5 Å"], "other_endings": ["in the same DFT with LaPb₃ ending in Pb₂, LaPb at 2.5 Å, which ranks 0.72 J/m² behind: electron barrier 0.89 eV, hole barrier 3.56 eV, dipole −0.19 eV and work of separation 0.39 J/m², with a bare work function of 4.14 eV for LaPb₃ and Pb–O nearest across (its joined cell's furthest atom, of Pb, moved 0.49 Å)"], "bonding": "shortest distance across 2.30 Å (La–O, the film's atom first); contacts within 1.17 times their covalent radii and 0.7 Å of both atoms' shortest: La–O 4.1 per nm² at 2.30–2.33 Å, Pb–Mg 2.1 per nm² at 3.24 Å", "structure": {"cell_A": [[4.706, 0.0, 0.0], [0.0, 10.312, 0.0], [0.0, 0.0, 50.4]], "symbols": "O Mg O O O Ta Ta O O O O Ta Ta O O O O Mg Mg O O O O Ta Ta O O O O Ta Ta O O O O Mg Mg O O O O Ta Ta O O O O Ta Ta O O O O Mg Mg O O O O Ta Ta O O O O Ta Ta O O O O Mg Mg O O O O Ta Ta O O O O Ta Ta O O O Mg O Pb Pb La Pb Pb Pb La Pb Pb Pb La Pb Pb Pb La Pb Pb Pb La Pb Pb Pb La Pb", "substrate_atoms": 90, "positions_from_the_learned_potential_A": [[4.17, 10.28, 7.3], [0.15, 1.8, 7.71], [1.29, 3.39, 7.48], [3.35, 2.4, 8.86], [3.88, 7.61, 8.64], [4.54, 9.39, 8.84], [2.14, 4.16, 8.92], [1.37, 5.85, 8.92], [1.13, 0.64, 9.04], [3.34, 10.02, 10.13], [3.77, 4.89, 9.84], [0.02, 6.63, 10.11], [2.4, 1.44, 10.26], [1.37, 3.18, 10.34], [1.0, 8.35, 10.2], [3.75, 2.05, 11.54], [3.34, 7.14, 11.48], [4.66, 3.93, 11.62], [2.32, 8.99, 11.62], [0.97, 5.75, 11.67], [1.41, 0.57, 11.75], [3.24, 4.54, 12.9], [3.81, 9.69, 12.91], [0.0, 1.16, 13.0], [2.35, 6.31, 13.0], [1.4, 8.03, 13.18], [0.95, 2.88, 13.18], [3.3, 1.85, 14.21], [3.76, 7.01, 14.21], [0.0, 8.73, 14.4], [2.35, 3.57, 14.4], [1.46, 5.35, 14.5], [0.9, 0.2, 14.5], [3.76, 4.16, 15.68], [3.3, 9.31, 15.68], [0.0, 6.02, 15.79], [2.35, 0.86, 15.79], [0.95, 7.88, 15.9], [1.4, 2.72, 15.9], [3.25, 6.68, 17.09], [3.81, 1.53, 17.09], [0.0, 3.3, 17.18], [2.35, 8.46, 17.18], [1.4, 10.18, 17.37], [0.95, 5.02, 17.37], [3.3, 4.0, 18.4], [3.76, 9.16, 18.4], [0.0, 0.57, 18.59], [2.35, 5.72, 18.59], [1.46, 7.5, 18.68], [0.9, 2.34, 18.68], [3.76, 6.3, 19.86], [3.3, 1.15, 19.86], [0.0, 8.16, 19.98], [2.35, 3.01, 19.98], [0.95, 10.03, 20.09], [1.4, 4.87, 20.09], [3.25, 8.83, 21.27], [3.81, 3.67, 21.27], [0.0, 5.45, 21.37], [2.35, 0.3, 21.37], [1.4, 2.01, 21.56], [0.95, 7.17, 21.56], [3.3, 6.15, 22.59], [3.76, 0.99, 22.59], [4.7, 2.71, 22.74], [2.36, 7.87, 22.7], [1.48, 9.63, 22.9], [0.87, 4.48, 22.91], [3.79, 8.43, 24.02], [3.31, 3.28, 24.1], [4.69, 0.0, 24.1], [2.33, 5.11, 24.1], [0.97, 1.87, 24.32], [1.44, 6.98, 24.27], [3.37, 0.65, 25.52], [3.75, 5.78, 25.42], [0.03, 7.55, 25.47], [2.34, 2.43, 25.6], [1.42, 4.14, 25.94], [0.92, 9.32, 25.72], [3.37, 8.29, 26.69], [3.76, 3.15, 26.81], [4.52, 4.84, 26.85], [2.28, 9.97, 26.8], [1.58, 1.41, 27.11], [0.89, 6.62, 27.02], [3.46, 5.47, 28.32], [2.43, 7.22, 28.16], [2.15, 9.33, 28.58], [2.96, 7.24, 43.1], [0.6, 9.8, 42.99], [2.95, 9.81, 40.31], [0.61, 7.23, 40.79], [2.96, 7.24, 37.97], [0.61, 9.81, 37.97], [2.96, 9.81, 35.52], [0.61, 7.24, 35.52], [2.94, 7.2, 33.05], [0.58, 9.81, 33.09], [2.87, 9.87, 30.73], [0.62, 7.17, 30.76], [2.96, 2.09, 43.1], [0.6, 4.64, 42.99], [2.95, 4.66, 40.31], [0.61, 2.08, 40.79], [2.96, 2.08, 37.97], [0.61, 4.66, 37.97], [2.96, 4.66, 35.52], [0.61, 2.08, 35.52], [2.96, 2.13, 33.0], [0.63, 4.61, 33.02], [3.03, 4.66, 30.52], [0.61, 2.19, 30.52]], "relaxed_positions_A": [[4.17, 10.28, 7.3], [0.15, 1.8, 7.71], [1.29, 3.39, 7.48], [3.35, 2.4, 8.86], [3.88, 7.61, 8.64], [4.54, 9.39, 8.84], [2.14, 4.16, 8.92], [1.37, 5.85, 8.92], [1.13, 0.64, 9.04], [3.34, 10.02, 10.13], [3.77, 4.89, 9.84], [0.02, 6.63, 10.11], [2.4, 1.44, 10.26], [1.37, 3.18, 10.34], [1.0, 8.35, 10.2], [3.75, 2.05, 11.54], [3.34, 7.14, 11.48], [4.66, 3.93, 11.62], [2.32, 8.99, 11.62], [0.97, 5.75, 11.67], [1.41, 0.57, 11.75], [3.24, 4.54, 12.9], [3.81, 9.69, 12.91], [0.0, 1.16, 13.0], [2.35, 6.31, 13.0], [1.4, 8.03, 13.18], [0.95, 2.88, 13.18], [3.3, 1.85, 14.21], [3.76, 7.01, 14.21], [0.0, 8.73, 14.4], [2.35, 3.57, 14.4], [1.46, 5.35, 14.5], [0.9, 0.2, 14.5], [3.76, 4.16, 15.68], [3.3, 9.31, 15.68], [0.0, 6.02, 15.79], [2.35, 0.86, 15.79], [0.95, 7.88, 15.9], [1.4, 2.72, 15.9], [3.25, 6.68, 17.09], [3.81, 1.53, 17.09], [0.0, 3.3, 17.18], [2.35, 8.46, 17.18], [1.4, 10.18, 17.37], [0.95, 5.02, 17.37], [3.3, 4.0, 18.4], [3.76, 9.16, 18.4], [0.0, 0.57, 18.59], [2.35, 5.72, 18.59], [1.46, 7.5, 18.68], [0.9, 2.34, 18.68], [3.76, 6.3, 19.86], [3.3, 1.15, 19.86], [0.0, 8.16, 19.98], [2.35, 3.01, 19.98], [0.95, 10.03, 20.09], [1.4, 4.87, 20.09], [3.25, 8.83, 21.27], [3.81, 3.67, 21.27], [0.0, 5.45, 21.37], [2.35, 0.3, 21.37], [1.4, 2.01, 21.56], [0.95, 7.17, 21.56], [3.3, 6.15, 22.59], [3.76, 0.99, 22.59], [4.7, 2.72, 22.8], [2.37, 7.87, 22.76], [1.46, 9.65, 22.87], [0.89, 4.5, 22.88], [3.76, 8.45, 24.02], [3.3, 3.29, 24.08], [4.69, -0.0, 24.12], [2.33, 5.13, 24.17], [0.98, 1.89, 24.29], [1.42, 6.99, 24.27], [3.37, 0.71, 25.51], [3.79, 5.76, 25.5], [-0.02, 7.46, 25.51], [2.31, 2.5, 25.64], [1.4, 4.18, 25.89], [0.92, 9.31, 25.67], [3.37, 8.33, 26.67], [3.73, 3.22, 26.83], [4.59, 4.83, 27.11], [2.26, 10.0, 26.72], [1.5, 1.44, 27.04], [0.9, 6.71, 27.05], [3.32, 5.62, 28.28], [2.39, 7.39, 28.18], [2.09, 9.44, 28.52], [2.75, 7.48, 42.97], [0.38, 10.03, 42.86], [2.74, 10.05, 40.17], [0.39, 7.47, 40.66], [2.74, 7.47, 37.84], [0.39, 10.05, 37.84], [2.74, 10.05, 35.38], [0.39, 7.47, 35.38], [2.71, 7.47, 32.92], [0.39, 10.15, 32.96], [2.71, 10.24, 30.59], [0.36, 7.47, 30.7], [2.75, 2.32, 42.97], [0.38, 4.88, 42.86], [2.74, 4.89, 40.17], [0.39, 2.31, 40.66], [2.74, 2.31, 37.84], [0.39, 4.89, 37.84], [2.74, 4.89, 35.38], [0.39, 2.31, 35.38], [2.74, 2.37, 32.91], [0.39, 4.82, 32.85], [2.77, 4.8, 30.4], [0.43, 2.45, 29.89]], "largest_force_eV_per_A": 0.054}, "notes_on_the_results": {"warnings": ["MgTa₂O₆'s bare levels, and so the dipole, are those of its partly filled plane, and may be far from a real surface's. So may the line-up, where the crystals hardly bond."]}, "run_times": ["structure search with the learned potential PET-MAD and D3 (114 atoms): 282 s on 16 vCPUs (AMD EPYC).", "r²SCAN+rVV10 potentials and edges of a bulk crystal in our DFT code (18 atoms): 7 s on 16 vCPUs (AMD EPYC).", "HSE06 band edges of a bulk crystal in our DFT code (18 atoms): 15 s on 16 vCPUs (Intel Xeon).", "r²SCAN+rVV10 relaxation of a slab in our DFT code, 5 runs (24 to 114 atoms): 34 to 644 s each on 16 vCPUs (Intel Xeon).", "r²SCAN+rVV10 single point of a slab in our DFT code, 5 runs (24 to 114 atoms): 41 to 829 s each on 16 vCPUs (Intel Xeon)."]}